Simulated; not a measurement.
{"formula": "ZrNi6Ga", "space_group": "P4/mmm", "property": "phonon-limited electrical resistivity", "method": {"name": "An attempt at harmonic phonons and their coupling to the electrons by linear response in r²SCAN, without spin–orbit coupling, and then at the Boltzmann equation, whose result our own script scales to the converged plasma energy", "program": "dft", "known_error": "In our tests it gave 0.35 to 1.6 times the measured resistivities of 37 compounds, and typically 0.85 times."}, "notes": ["The DFT code relaxed the crystal again in r²SCAN, where its volume is the same. Linear response gave its harmonic phonons and their coupling to the electrons, on a mesh that stands for a supercell 11 Å wide. The electrons' smearing of 0.4 eV, with which the phonons were calculated, can hide a weak charge-density wave. For the sums over the Fermi surface, the phonons and their coupling were interpolated onto a much denser mesh."], "caution": "Some of these results are doubtful; see the notes after them.", "structure": {"cell": {"a": 3.673, "c": 7.071}, "sites": [["Zr", "1a", 0, 0, 0], ["Ni", "1c", 0.5, 0.5, 0], ["Ni", "1d", 0.5, 0.5, 0.5], ["Ni", "4i", 0, 0.5, 0.2654], ["Ga", "1b", 0, 0, 0.5]], "relaxed_in": "r²SCAN", "starting_structure": "a guess, made by putting other elements into another crystal's structure, and relaxing or resizing it with learned potentials"}, "values": {"resistivity_300K_microohm_cm": null}, "ground_state": {"method": "r²SCAN", "program": "dft", "energy_above_hull_meV_per_atom": 8, "magnetic_order": "ferromagnetic"}, "notes_on_the_results": {"notes": ["No value is given. The ground state has moments, which a run in PBEsol didn't keep, and this calculation is of the crystal without them.", "The run's numbers follow all the same. They may be far off.", "By the Boltzmann equation, phonons give a perfect crystal 18.2 μΩ cm at 300 K, as the inverse of its mean conductivity. It is 18.8 in the plane of a and b, and 17.1 along c.", "Carriers, in r²SCAN: a plasma energy of 3.05 eV, 0.62 states per eV per atom at the Fermi level, and a root mean square speed of 0.26 × 10⁶ m/s. The plasma energy is a root mean square over directions. It is 3.02 in the plane of a and b, and 3.13 along c.", "Scattering: λ = 0.12, and λ_tr = 0.15 with each collision counted by how much it turns the current. Half of λ_tr comes from phonons under 18.9 meV. The lifetime, by Drude's formula, is 28.8 fs.", "In μΩ cm, the resistivity is 1207 λ_tr over the square of the plasma energy in eV, times 0.95 for how fully 300 K excites the phonons, and times 0.99 for the rest: the current favours the states that scatter least, and the bands change within kT of the Fermi level. With only the temperature and the phonons' excitation changed, as in Ziman's formula, it rises by 0.367% per K at 300 K, and falls to 2.58 μΩ cm at 77 K, where that formula errs high. Half of the resistivity at 77 K comes from phonons under 17.0 meV.", "The mean free path, weighted by the current, is 13.6 nm. A square wire 8 nm wide along c, the best of three directions at right angles, would have 35.7 μΩ cm, if its walls scatter every electron diffusely. Wires in other directions may differ: in our two tests on cubic metals, they gave up to 7% more in NiAl, and about twice as much in ReO₃.", "By Drude's formula, the resistivity is scaled from the plasma energy on the Fermi surface's mesh to the converged one. The mean free path isn't scaled, and its change with the mesh isn't given. With an eighth of the points on the mesh for the Fermi surface, the resistivity comes out 3% higher, and changes by up to 3% along single directions, and the wire's differs by 1%. The full mesh's density of states is within 3% of the converged one. The phonons' own mesh wasn't refined. At q = (0.5, 0, 0), q = (0.5, 0, 0.5), q = (0.5, 0.5, 0) and q = (0.5, 0.5, 0.5) in the reciprocal axes of the cell that is given, where a distortion would double the primitive cell, the phonons are merely interpolated, so an instability there could be missed.", "The remaining notes are on the crystal's structure and ground state.", "DFT often gives a metal weak moments that the real one lacks, so this one's may not be real."]}, "run_times": {"this_property": ["r²SCAN single point, 2 runs (8 atoms): 6 s (100 k-points) and 19 s (968 k-points) on 4 vCPUs (Intel Xeon).", "r²SCAN relaxation (8 atoms, 384 k-points, 4 steps): 17 s on 4 vCPUs (Intel Xeon).", "r²SCAN DFPT electron–phonon coupling with its ground state, Boltzmann resistivity and Eliashberg equations (8 atoms, 486 k-points, 18-point q-mesh, 9,216-point fine k- and q-mesh): 19 min on 60 vCPUs (Intel Xeon).", "Together these used 19 vCPU-hours."]}}